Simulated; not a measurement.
{"formula": "V15Au", "space_group": "Pmmm", "property": "orbital make-up of the electronic states", "method": {"name": "r²SCAN, with Löwdin's projections of the states", "program": "our DFT code", "known_error": "In our tests on 61 crystals, our DFT code and VASP agreed within 0.05 eV on a centre and 1 point on a share nine times in ten, but another choice of orbitals often changes a share by 10 to 60% of itself, and typically moves a centre by 0.1 eV, or by 0.3 for an early metal's d and 0.7 for a metal's p."}, "notes": ["Our DFT code projects the states on free atoms' orbitals, made orthogonal by Löwdin's method, and our own script averages over energy, so counts and shares are approximate.", "A shell's centre is the mean energy of the middle 80% of its filled states, over all its element's atoms, and its marks are the means around their 10% and 90% points. Its count includes its share of the bonds, so a formally empty shell has one too.", "Energies are from the Fermi level, and states are counted down to −12 eV, or −17 for V 3d. A shell may have gaps between its marks, so its centre is a mean and needn't be a level. Weight in a distant band can pull a mark far out, and the centre too.", "Densities of states are of both spins, and are converged to about 5%, except beside narrow peaks and in dips. Those at the Fermi level are averaged over about 0.1 eV, so beside a steep edge they take in its tail.", "The rest of the states lies in shells that aren't named, such as most elements' outer s, or in no orbital, as between the atoms. Most metals' empty p shells aren't projected on, so their neighbours' counts and shares take in part of that weight.", "These states are calculated without spin–orbit coupling, which would split Au 5d."], "caution": "The crystal's structure or ground state is in some doubt; see the notes after the results.", "values": {"filled_shells": {"V 3d": {"electrons_per_atom": 4.0, "centre_eV": -1.41, "lower_mark_eV": -3.0, "upper_mark_eV": -0.3}, "Au 5d": {"electrons_per_atom": 9.4, "centre_eV": -6.16, "lower_mark_eV": -6.3, "upper_mark_eV": -5.0}}, "states_at_the_fermi_level_per_eV_per_atom": 1.08, "mean_states_per_eV_per_atom_in_ranges_from_the_fermi_level": {"−1.5 to 0 eV": 1.7, "−0.3 to 0 eV": 1.29, "0 to 0.3 eV": 1.06, "0 to 1.5 eV": 0.91}, "shares_at_the_fermi_level_percent": {"V 3d": 88, "Au 5d": 1, "the rest": 11}, "states_at_the_fermi_level_per_eV_per_atom_of_its_element": {"V 3d": 1.02, "Au 5d": 0.15}}, "structure": {"cell": {"a": 4.783, "b": 4.76, "c": 9.58}, "sites": [["V", "1a", 0, 0, 0], ["V", "2k", 0.2504, 0.5, 0], ["V", "2l", 0.2579, 0.5, 0.5], ["V", "2s", 0.5, 0, 0.1275], ["V", "2s", 0.5, 0, 0.3746], ["V", "2t", 0.5, 0.5, 0.2518], ["V", "4u", 0, 0.2526, 0.2449], ["Au", "1c", 0, 0, 0.5]], "relaxed_in": "r²SCAN", "starting_structure": "a guess, made by putting other elements into another crystal's structure, and relaxing or resizing it with learned potentials"}, "ground_state": {"method": "r²SCAN", "program": "our DFT code", "energy_above_hull_meV_per_atom": 14, "magnetic_order": "ferrimagnetic", "kind_of_order_is_decided_in_this_method": false}, "notes_on_the_results": {"notes": ["Within 1.5 eV of the Fermi level the density of states, per eV and atom and averaged over about 0.1 eV, is highest (2.15) at −1.15 eV. It stays above half of that from −1.58 to +0.03 eV, which reaches beyond those 1.5 eV. Within 1.5 eV of the Fermi level it is lowest (0.75) at +0.60 eV.", "The remaining notes are on the crystal's structure and ground state.", "The magnetic order is undecided, since the lowest states are too close to rank with confidence. DFT often gives a metal weak moments that the real one lacks, so this one's may not be real."]}, "run_times": {"this_property": ["Our DFT code, r²SCAN single point with density of states (16 atoms, 256 k-points, 1,372-point k-mesh for the density of states, spin-polarised): 3.9 min on 16 vCPUs (AMD EPYC)."]}}